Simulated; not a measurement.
{"subject": "a clean grain boundary", "material": "RhAl (CsCl type)", "boundary": "Σ39 (752)[-111] symmetric tilt boundary", "method": "Plane-wave PAW DFT in our DFT code, at 0 K, without vibrations or spin–orbit coupling. The cell is a periodic bicrystal of 140 atoms, with two equivalent boundaries about 12 Å apart. r²SCAN relaxed its atoms (to 0.01 eV/Å, from a shaken start in place of the program's test for saddles) and its third vector, with the other two held at r²SCAN's bulk lattice. The boundary's energy is the bicrystal's excess over the perfect crystal, on the same k-points in the plane. The work of separation is the energy to part one boundary into two faces in the same repeat, so it has no plastic work and no larger reconstruction. The faces are as the cut leaves them, and may keep part of the boundary. r²SCAN relaxed the faces on a coarser mesh, and their energy is on the bicrystal's. The values in PBEsol and RPBE are single points on r²SCAN's structures, scaled evenly to each method's own bulk volume. The bicrystal's mesh has 48 k-points, a Gaussian smearing of 0.15 eV is extrapolated to none, and the smooth cutoff's middle is 450 eV in r²SCAN, 450 eV in PBEsol and 450 eV in RPBE. The search for lower electronic states was on for these energies.", "search": "Potentials only proposed the structures. 2,707 trials, many with annealing, varied the grains' slide and the boundary's number of atoms, in one coincidence cell alone, at the crystal's own composition. Most ran on the learned potential NEP89, and the learned potential PET-MAD ranked the best. The first two searches, which were independent, did not end on the same energy. r²SCAN relaxed 3 candidates, and this is the lowest that ended soundly, or the simplest within 0.003 J/m² plus 0.7% of it. The cut is the weakest that the potential found among 115 flat and wavy ones.", "lab_check": "Our energies of conducting compounds' boundaries have no lab check, as we found no usable measurement.", "our_tests": "These are of samples from all our crystals. Of 62 boundaries searched again, about three times as long and from other seeds, 4 fell by 3 to 5% in energy and no other by over 1%. In 30, grains 1.7 times as thick changed the energy by 1.3% on average (at most 6.5%), and the excess volume by 0.03 Å (10% of its mean). Relaxing 13 again, with no symmetry and the program's own tolerances and test for saddles, left 12 within 0.5%, while one grain of the other transformed. On six, VASP's r²SCAN was within 3% of our DFT code's in the work of separation, and in the energy within 4%, or 0.003 J/m² for a twin of 0.02.", "doubts": ["Its work of separation is an upper bound, as a larger repeat or a further search may find a weaker cut."], "geometry": {"relation": "The upper grain is the lower one turned by 180° about the boundary's normal.", "disorientation_deg": 32.2, "lower_grain's_directions": {"x": "[-111]", "y": "[1-34]"}, "r²SCAN_lattice_constants_A": [2.979, 2.979, 2.979], "in_series": ["symmetric tilt about [-111], at 32.2° (the tilt angle, which is 0° on (110))"]}, "boundary_energy_J_m2": {"r²SCAN": 1.576, "PBEsol": 1.522, "RPBE": 1.32}, "work_of_separation_J_m2": {"r²SCAN": 2.87, "PBEsol": 3.07, "RPBE": 2.33}, "agreement": "The methods agree on the sign of the boundary's energy, and span 16% of r²SCAN's value. The methods agree on the sign of the work of separation, and span 26% of r²SCAN's value.", "r²SCAN_form": {"about": "A bond joins unlike atoms within 3.22 Å, so any between like atoms go uncounted. An atom is disturbed if its nearest shells, of twelve or more atoms, lie, as a root mean square, over a tenth of the shortest bond from their places in either grain. A hole's radius is the distance from its middle to the nearest nucleus. Counts are for one boundary.", "excess_volume_A3_per_A2": 0.37, "repeat_in_coincidence_cells": 1, "repeat's_area_A2": 78.4, "the_boundary's_plane_is": "no mirror or glide plane", "disturbed_atoms_per_nm2": 38.3, "net_bonds_missing_per_nm2": 15.3, "bonds_cut_in_separation_per_nm2": 30.6, "shortest_distances_A": {"bicrystal": {"Al–Al": 2.67, "Al–Rh": 2.37, "Rh–Rh": 2.74}, "bulk": {"Al–Al": 2.98, "Al–Rh": 2.58, "Rh–Rh": 2.98}}, "roomiest_hole's_radius_A": {"bicrystal": 2.11, "bulk": 1.67}}, "r²SCAN_sites": {"about": "The 12 most disturbed of the boundary's unlike sites, and then the bulk's.", "columns": ["element", "height_over_the_boundary_A", "in_each_repeat", "bonds", "shortest_bond_A", "mean_bond_A", "voronoi_volume_A3", "bader_charge_e"], "rows": [["Rh", 0.63, 1, 6, 2.37, 2.56, 14.5, -2.02], ["Al", 0.65, 1, 6, 2.41, 2.63, 14.5, 1.91], ["Al", -0.21, 1, 7, 2.52, 2.61, 14.6, 1.92], ["Rh", -0.21, 1, 7, 2.49, 2.56, 14.2, -2.35], ["Al", 0.09, 1, 7, 2.59, 2.71, 16.5, 1.81], ["Al", -0.28, 1, 7, 2.39, 2.48, 12.4, 2.14], ["Rh", -0.27, 1, 7, 2.39, 2.5, 12.6, -2.55], ["Rh", 0.4, 1, 7, 2.51, 2.61, 15.4, -2.05], ["Rh", 1.6, 1, 7, 2.48, 2.54, 13.8, -2.31], ["Al", 1.49, 1, 7, 2.45, 2.57, 13.8, 2.05], ["Al", -1.51, 1, 7, 2.53, 2.64, 14.7, 1.89], ["Rh", -1.61, 1, 7, 2.5, 2.58, 14.2, -2.05], ["Rh", "bulk", null, 8, 2.58, 2.58, 13.2, -2.15], ["Al", "bulk", null, 8, 2.58, 2.58, 13.2, 2.15]]}, "r²SCAN_other_forms": [{"repeat_in_coincidence_cells": 1, "boundary_energy_J_m2": 1.594, "excess_volume_A3_per_A2": 0.4}, {"repeat_in_coincidence_cells": 1, "boundary_energy_J_m2": 1.605, "excess_volume_A3_per_A2": 0.42}], "r²SCAN_structure": {"about": "The relaxed bicrystal, in Cartesian Å. One boundary lies at z = 12.18, and the other at about 0.", "cell": [[5.159, 0.0, 0.0], [0.0, 15.188, 0.0], [0.0, 0.0, 24.356]], "atoms": ["Al 1.78 11.88 0.09", "Rh 4.37 11.95 0.40", "Rh 0.93 5.63 0.63", "Al 3.53 5.65 0.65", "Al 3.41 14.10 1.27", "Rh 0.86 14.14 1.31", "Al 1.77 7.77 1.49", "Rh 4.34 7.80 1.60", "Al 0.07 1.52 1.79", "Rh 2.62 1.46 1.83", "Al 3.49 10.16 2.05", "Rh 0.92 10.15 2.11", "Al 1.75 3.86 2.21", "Rh 4.33 3.85 2.44", "Al 5.14 12.41 2.80", "Rh 2.58 12.43 2.84", "Al 3.40 6.10 3.28", "Rh 0.81 6.11 3.32", "Al 1.74 14.87 3.50", "Rh 4.31 14.86 3.53", "Al 0.01 8.42 3.85", "Rh 2.58 8.42 3.88", "Al 3.49 2.06 4.13", "Rh 0.90 2.04 4.15", "Al 1.71 10.72 4.50", "Rh 4.30 10.73 4.50", "Al 5.15 4.34 4.85", "Rh 2.56 4.34 4.88", "Al 3.43 13.09 5.13", "Rh 0.85 13.08 5.15", "Al 1.71 6.67 5.61", "Rh 4.28 6.67 5.64", "Al 0.02 0.29 5.83", "Rh 2.59 0.28 5.84", "Rh 0.84 9.00 6.20", "Al 3.41 8.98 6.21", "Rh 4.32 2.60 6.52", "Al 1.73 2.61 6.57", "Rh 2.57 11.33 6.84", "Al 5.14 11.33 6.86", "Al 3.41 4.92 7.26", "Rh 0.83 4.91 7.27", "Al 1.69 13.70 7.44", "Rh 4.28 13.69 7.44", "Rh 2.53 7.26 7.96", "Al 5.13 7.23 8.03", "Rh 0.84 0.86 8.19", "Al 3.43 0.87 8.23", "Rh 4.28 9.55 8.50", "Al 1.67 9.54 8.55", "Rh 2.56 3.18 8.92", "Al 5.13 3.20 9.01", "Rh 0.82 11.96 9.14", "Al 3.43 11.96 9.19", "Rh 4.25 5.51 9.62", "Al 1.67 5.47 9.66", "Rh 2.52 14.24 9.72", "Al 5.06 14.22 9.75", "Rh 0.84 7.80 10.41", "Rh 4.28 1.44 10.57", "Al 1.69 1.57 10.67", "Al 3.43 7.86 10.67", "Rh 2.52 10.26 10.71", "Al 5.15 10.23 10.72", "Rh 4.19 12.40 11.63", "Al 3.37 14.70 11.90", "Rh 0.82 14.70 11.91", "Al 1.62 12.29 11.96", "Rh 2.55 5.77 11.97", "Al 5.14 5.76 11.97", "Al 3.38 3.31 12.27", "Rh 0.79 3.24 12.58", "Rh 4.23 9.56 12.80", "Al 1.63 9.53 12.83", "Al 1.75 1.09 13.45", "Rh 4.30 1.05 13.49", "Al 3.39 7.41 13.66", "Rh 0.82 7.39 13.78", "Al 5.09 13.67 13.97", "Rh 2.54 13.73 14.01", "Al 1.67 5.03 14.23", "Rh 4.23 5.04 14.29", "Al 3.40 11.32 14.39", "Rh 0.83 11.33 14.62", "Al 0.02 2.78 14.98", "Rh 2.58 2.76 15.02", "Al 1.76 9.09 15.46", "Rh 4.35 9.07 15.50", "Al 3.42 0.32 15.68", "Rh 0.85 0.32 15.71", "Al 5.15 6.76 16.03", "Rh 2.58 6.76 16.06", "Al 1.67 13.12 16.31", "Rh 4.25 13.15 16.32", "Al 3.45 4.47 16.68", "Rh 0.86 4.46 16.68", "Al 0.01 10.85 17.03", "Rh 2.60 10.85 17.05", "Al 1.73 2.10 17.31", "Rh 4.31 2.11 17.33", "Al 3.45 8.52 17.78", "Rh 0.88 8.51 17.82", "Al 5.14 14.90 18.01", "Rh 2.57 14.91 18.02", "Rh 4.32 6.19 18.38", "Al 1.75 6.21 18.39", "Rh 0.84 12.59 18.69", "Al 3.43 12.58 18.75", "Rh 2.59 3.86 19.02", "Al 0.02 3.86 19.03", "Al 1.75 10.27 19.44", "Rh 4.32 10.28 19.45", "Al 3.47 1.49 19.62", "Rh 0.88 1.50 19.62", "Rh 2.62 7.93 20.14", "Al 0.03 7.95 20.21", "Rh 4.31 14.33 20.37", "Al 1.73 14.31 20.41", "Rh 0.88 5.63 20.68", "Al 3.49 5.65 20.73", "Rh 2.60 12.01 21.10", "Al 0.03 11.98 21.19", "Rh 4.34 3.23 21.32", "Al 1.73 3.23 21.37", "Rh 0.91 9.68 21.80", "Al 3.49 9.72 21.83", "Rh 2.64 0.95 21.90", "Al 0.10 0.96 21.93", "Rh 4.32 7.39 22.58", "Rh 0.88 13.75 22.75", "Al 3.47 13.62 22.85", "Al 1.73 7.32 22.85", "Rh 2.64 4.93 22.89", "Al 0.01 4.96 22.90", "Rh 0.97 2.78 23.81", "Al 1.79 0.49 24.08", "Rh 4.34 0.49 24.09", "Al 3.54 2.90 24.14", "Rh 2.61 9.41 24.14", "Al 0.01 9.43 24.15"]}, "run_times": ["search for the boundary's low forms, on the learned potential NEP89 (in LAMMPS) and the learned potential PET-MAD, 4 runs: 565 to 1,445 s each on 16 vCPUs (AMD EPYC).", "r²SCAN relaxation of the bulk, in our DFT code (2 atoms): 17 s on 16 vCPUs (AMD EPYC).", "r²SCAN relaxation of one form of the boundary, with single points of it and of the perfect crystal, in our DFT code, 3 runs (140 atoms): 191 to 387 s each on 32 vCPUs (AMD EPYC, Intel Xeon).", "r²SCAN single points of the bicrystal and the perfect crystal, in our DFT code, 3 runs (140 atoms): 401 to 618 s each on 32 vCPUs (AMD EPYC).", "search for the weakest cut, on the learned potential PET-MAD (140 atoms): 87 s on 16 vCPUs (AMD EPYC).", "r²SCAN relaxation and single point of the cleaved cell, in our DFT code (140 atoms): 608 s on 32 vCPUs (AMD EPYC).", "PBEsol relaxation of the bulk, in our DFT code (2 atoms): 13 s on 16 vCPUs (AMD EPYC).", "PBEsol single points of the bicrystal and the perfect crystal, in our DFT code (140 atoms): 591 s on 32 vCPUs (Intel Xeon).", "PBEsol single point of the cleaved cell, in our DFT code (140 atoms): 398 s on 32 vCPUs (Intel Xeon).", "RPBE relaxation of the bulk, in our DFT code (2 atoms): 14 s on 16 vCPUs (AMD EPYC).", "RPBE single points of the bicrystal and the perfect crystal, in our DFT code (140 atoms): 385 s on 32 vCPUs (Intel Xeon).", "RPBE single point of the cleaved cell, in our DFT code (140 atoms): 605 s on 32 vCPUs (Intel Xeon)."]}